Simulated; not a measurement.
{"property": "local vibrational modes of a defect", "host": "4H-SiC", "formula": "SiC", "defect": "B on a site of C paired with Cl on a site of C", "symbol": "B_C–Cl_C", "charge": "-1", "space_group_of_the_host": "P6_3mc", "series": ["Local modes of B on a site of C paired with another defect, in 4H-SiC", "Local modes of B_C–Cl_C in 4H-SiC, by charge", "Local modes of B_C–Cl_C(-1) across hosts"], "method": "Every value is calculated by DFT, and not measured, in the plane-wave PAW program VASP 6.6.1, and is in the meta-GGA r²SCAN unless it's under another method's name. The cell has 96 sites, on the lattice of r²SCAN in our DFT code, with one mean-value k-point, a cutoff of 500 eV and the PAW files B_GW, C_GW_new, Cl_GW and Si. Its charge has a uniform background, and its forces no correction for that. Each run began with a rough one in PBEsol, from neutral atoms, whose mismatch in charge can set off a BRMIX warning there. The form and spin that it starts from were the lowest at this charge in HSE06, in a search of many sites, shapes and spins in our DFT code, on an earlier build, in which this charge is stable for some Fermi levels. That leaves out states whose carrier spreads into the host's bands. Such a search misses a lower form in about 4% of cases. r²SCAN relaxed that start, and moved the light atom (B#1) by ±0.02 Å along three axes. The other force constants began as the perfect supercell's in r²SCAN, with guessed springs for new bonds. Those that a local mode needs were then calculated, by further moves along it, until at least 95% of it lay along calculated moves. That analysis is by our own code. To compare methods, the screened hybrid HSE06 and the GGAs PBEsol and RPBE were each set to relax the defect in that cell, and to move it there along the highest of those modes, up to three (only the highest of a degenerate set), allowing for a small change in their shape. All keep that one lattice. Each method's own would change its values. There is no dispersion term, spin–orbit coupling, temperature or zero-point expansion of the lattice.", "lab_check": "For modes of heavier atoms, r²SCAN passed a check against 45 measured lines in semiconductors, with none in an oxide. It found no mode for one. Its harmonic values of the rest were 2.0% off on average and 9% at worst, and its changes between defects in one host were 8% off, with the right sign in 269 of the 270 that were over 3%. HSE06 was about 2% off, and PBEsol and RPBE 3 to 4% too low. Over both H and heavier atoms, 45 isotope shifts were 4.6% off. Most of the measured lines were read in abstracts, reviews and tables, and no mode in a gap of the host's bands was among them.", "known_error": "In 95 defects in oxides, nitrides and other crystals with wide gaps, a cell of about twice this size changed local modes by 0.5% on average and 2.6% at most, but for one that relaxed otherwise. A 2×2×2 k-mesh changed those of about 120 defects by 0.2% on average and 3% at most. Harder PAW files at 950 eV changed 115 defects' modes by 0.5% on average and 7% at most. Moving every atom changed three defects' by at most 0.2%. A mode near a band's edge can count as local in one cell and not in another, and one can be missed if it's weakly localised, above all in a gap, or if it lies mostly on a displaced neighbour. Under 1,000 cm⁻¹ HSE06's values, which come from its forces, are now and then rough. ", "definitions": "A local mode here lies outside the perfect crystal's phonon bands (over 1% above their top, or in a gap and 2.5% clear of them), and has at least 30% of its kinetic energy on the light atoms and their neighbours. The defect's other atoms may have modes of their own, which are given apart, and only where they were calculated and lie over 2% above the bands. The point group is that of the atoms within about 3 Å of the defect, to 0.05 Å. Modes that it makes degenerate are given as one, at their mean, since the cell's shape and its k-points can split them, and can lower the point group too. Wavenumbers are harmonic unless they're called anharmonic, and are for each element's commonest isotope. Whether a mode shows in infrared absorption or Raman scattering isn't calculated. A light atom's force constants and own wavenumbers are with every other atom held, along its three principal axes, and aren't lines of a spectrum. Its quartiles are those of the wavenumbers among which its kinetic energy along that axis is shared once all atoms move. Inside the host's bands these are rough, since they rest mostly on the perfect crystal's force constants, and are no sharp lines. A small v is a vacancy.", "structure_in_r²SCAN": {"shape": "One Cl lies on a 4-fold site of C, with 4 Si at 2.21 to 2.60 Å. One B lies on a 4-fold site of C, with 4 Si at 1.85 to 1.92 Å. Those two atoms are 3.15 Å apart. Of the host's other atoms, these have drawn together: Si–Si from 3.08 to 2.50 Å, Si–Si from 3.08 to 2.50 Å and Si–Si from 3.08 to 2.50 Å.", "point_group": "C1", "atoms_Å": {"B#1": "0.000 0.000 0.000", "Si#2": "-0.292 -0.169 -1.823", "Si#3": "1.563 -0.912 0.606", "Si#4": "-0.006 1.806 0.614", "Si#5": "-1.576 -0.908 0.610", "Si#6": "1.540 3.333 -1.681", "Cl#7": "1.559 0.898 -2.585"}, "largest_force_left_eV/Å": 0.005}, "electrons_in_r²SCAN": {"net_spin_μB": 1, "least_gap_within_one_spin_at_the_k_point_eV": 0.95, "energies_of_other_net_spins_above_it_unrelaxed_eV": {"3 μB": 0.96}}, "top_of_the_host's_phonon_bands_in_r²SCAN": "956 cm⁻¹, from the force constants of a perfect cell of 160 sites. Those lack the long-range field of the longest longitudinal optical waves, which may lie higher, or in a gap. Without that field a gap among the optical bands can also close, and a mode in it then isn't listed.", "local_modes": [{"r²SCAN_wavenumber_cm⁻¹": 976, "degeneracy": 1, "lies": "2% above the host's phonon bands, but so near them that the longest longitudinal optical waves, which the cell lacks, may reach it", "motion": "It mainly stretches Si#2–B#1.", "shares_of_its_kinetic_energy": {"B#1": 0.61, "Si#2": 0.13}, "moves_for_a_longest_of_1": {"B#1": "0.43 0.23 0.87", "Si#2": "-0.07 -0.04 -0.27", "Si#3": "-0.08 0.03 -0.05", "Si#4": "-0.01 -0.07 -0.05", "Si#6": "-0.01 0.02 -0.05"}, "changes_of_bonds_with_those_moves": {"B#1–Si#2": 1.23, "B#1–Si#3": -0.62, "B#1–Si#4": -0.58, "B#1–Si#5": 0.23}, "direction_of_B#1's_move": "29° from the c axis", "isotopes_in_r²SCAN": [{"change": "¹⁰B in place of ¹¹B at B#1", "wavenumber_cm⁻¹": 1008, "shift_cm⁻¹": 32.3}, {"change": "³⁰Si in place of ²⁸Si at Si#2", "wavenumber_cm⁻¹": 972, "shift_cm⁻¹": -4.0}], "by_method_cm⁻¹": {"r²SCAN": 976, "HSE06": 979, "PBEsol": 961, "RPBE": 967}, "methods'_range_as_%_of_their_mean": 1.8}], "light_atoms_in_r²SCAN": [{"atom": "B#1", "neighbours_Å": {"Si#2": 1.855, "Si#3": 1.908, "Si#4": 1.908, "Si#5": 1.918}, "principal_axes": [{"axis": "0.47 0.26 0.84", "force_constant_eV/Å²": 31.3, "own_wavenumber_cm⁻¹": 879, "quartiles_cm⁻¹": [880, 980, 980]}, {"axis": "-0.49 0.87 0.00", "force_constant_eV/Å²": 27.3, "own_wavenumber_cm⁻¹": 822, "quartiles_cm⁻¹": [820, 890, 930]}, {"axis": "0.74 0.41 -0.54", "force_constant_eV/Å²": 23.4, "own_wavenumber_cm⁻¹": 761, "quartiles_cm⁻¹": [770, 800, 850]}]}], "bonds_by_method_Å": {"mean from B#1 to Si#2, Si#3, Si#4 and Si#5": {"r²SCAN": 1.897, "HSE06": 1.899, "PBEsol": 1.898, "RPBE": 1.896}}, "host_crystal": {"primitive_cell_Å": ["3.0779 0.0000 0.0000", "-1.5390 2.6655 0.0000", "0.0000 0.0000 10.0772"], "supercell_matrices": {"96 sites": [[4, 2, 0], [-2, 2, 0], [1, 2, 1]]}}, "run_times": ["r²SCAN relaxation, force constants and local modes, in VASP, in the small cell (96 atoms): 2,315 s on 16 vCPUs (AMD EPYC).", "HSE06 relaxation and displacements, in VASP, in the small cell (96 atoms): 1,334 s on 32 vCPUs (Intel Xeon).", "PBEsol relaxation and displacements, in VASP, in the small cell (96 atoms): 505 s on 16 vCPUs (AMD EPYC).", "RPBE relaxation and displacements, in VASP, in the small cell (96 atoms): 499 s on 16 vCPUs (AMD EPYC).", "r²SCAN single point at another spin, in VASP, in the small cell (96 atoms): 114 s on 16 vCPUs (AMD EPYC)."]}